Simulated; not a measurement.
{"material": "P6/mmm LaGa₂(10-12) on C2/m Ga₂O₃(100)", "family": "metals on semiconductors and insulators", "design": {"substrate": "Ga2O3", "film": "LaGa2", "fit": 1}, "method": "One abrupt interface between two stoichiometric slabs in vacuum, at 0 K, with the film strained to the substrate. Each crystal was relaxed beforehand in r²SCAN+rVV10 in VASP. The learned potential PET-MAD ranked its faces and endings, and with D3 chose the arrangement, and but for a ferromagnet set the film's thinning and inner displacements and each slab's far face, which DFT holds as they are. r²SCAN+rVV10 in our DFT code (PAW, 480 eV, dipole correction) relaxed up to 6 Å on each side of the interface, and the same atoms of each slab alone, for up to three pairs of endings. The values are those of the pair with the highest work of separation less what its two cuts cost in the potential. Band edges are those of the unstrained bulk crystals in HSE06, plus any spin–orbit shift from r²SCAN in VASP, lined up by the atoms' potentials in each slab's middle, and followed to the interface along any field there.", "check_against_measurements": {"summary": "The barriers were compared with published measurements on 249 pairs, whatever face was measured and with a pair's two barriers related by its measured gap, and were 0.45 eV off for electrons and 0.53 for holes (root mean square), with the largest misses on wide gaps. Their differences between two substrates under one metal beat predicting none, though for electrons only narrowly without the gaps of over 5 eV, but those between two metals on one substrate didn't: they were 0.44 eV off against 0.38, though 70% of those measured at 0.2 eV or more had the right sign. The works were compared with those of 62 pairs, mostly from liquid drops on ceramics or glass and then raised by 28% (the median by which the solid metals' calculated surface energies exceed their liquids' measured surface tensions), and were 0.76 J/m² too high on average, most of all on nitrides, SiC and diamond, and their differences were worse than predicting none (1.04 against 0.54 J/m²). The dipole is unchecked. Where two metals' barriers were calculated to differ by 0.65 eV or more, the measured difference was typically a third of that, so a ranking of metals is the calculation's, and may not hold in real contacts. The 25 electron barriers that were calculated at 0.6 eV or less, with 1.5 eV or more for holes, were 0.5 eV too low on average. About a fifth of the library was added after this comparison: most of its magnets, ordered alloys and semimetals, every crystal of over 24 atoms, and those with Pr, Nd or a noble gas. Eleven electron barriers with those metals, seven of them Cr's, were then 0.77 eV off, or 0.43 without Cr on BN, which was 2.2 eV too low. Three more were stopped unfinished.", "properties": {"electron barrier": {"bar": "missed, with an error in a change of substrate of 0.63 eV, against a bar of 0.40 and 1.31 for predicting no change", "least_change_taken_as_resolved": "0.65 eV"}, "hole barrier": {"bar": "missed, with an error in a change of substrate of 0.80 eV, against a bar of 0.40 and 1.71 for predicting no change", "least_change_taken_as_resolved": "0.8 eV"}}, "failed": {"a barrier's change between two metals on one substrate": "an error of 0.44 eV, against a bar of 0.40 and 0.38 for predicting no change", "work of separation": "an error in a change of 1.04 J/m², against a bar of 0.45 and 0.54 for predicting no change"}}, "known_limit": "Against measurements of liquid metals on crystals with a gap, this method's works of separation did worse than predicting no change. They are those of ideal, clean faces, and can be many times the measured ones, above all on diamond, SiC and nitrides. Where a line on other endings gives only their values, their warnings weren't printed. Such an ending may have a field, charge in its bands, next to no gap or rearranged atoms, as about half of those in a test of junctions did. Our DFT code often warns that a k-mesh, which is shifted off Γ, lacks the crystal's symmetry. For 107 bulk crystals with that warning, the HSE06 gaps were within 0.1 eV of VASP's. Its effect on the slabs is untested.", "warnings": ["Nothing tests whether the two crystals would react, or whether this interface could be grown. Other faces, endings or oxygen contents can give very different values."], "caution": "Some of these results are doubtful; see the notes after them.", "substrate": {"formula": "Ga2O3", "space_group": "C2/m", "lattice_lengths_A": [12.235, 3.04, 5.807], "face": "(100)", "cells_in_the_ending": 1, "outer_planes_before_relaxing": "GaO₂, Ga at 1.0 Å, O₂ at 2.1 Å", "hse06_gap_eV": 4.17, "spin_orbit_coupling_included": true, "bare_ionisation_energy_eV": 8.14, "bare_electron_affinity_eV": 3.97}, "film": {"formula": "LaGa2", "space_group": "P6/mmm", "lattice_lengths_A": [4.283, 4.283, 4.457], "face": "(10-12)", "cells_in_the_ending": 1, "outer_planes_before_relaxing": "La, Ga at 0.6 Å, Ga at 1.3 Å, La at 1.9 Å", "bare_work_function_eV": 2.69}, "fit": "2 cells of LaGa₂(10-12) on 4 of Ga₂O₃(100), with [10-1-1] along [021], in 70.6 Å² and 202 atoms; the film is strained by −0.1% and −4.7% in the plane and +2.2% along its normal", "values": {"electron_barrier_eV": 0.06, "hole_barrier_eV": 4.11, "work_of_separation_J_per_m2": 1.02, "shortest_distance_across_A": 2.41, "interface_dipole_eV": -1.35}, "standard_errors": {"electron_barrier_eV": 0.2, "hole_barrier_eV": 0.2}, "definitions": {"electron_barrier_eV": "The substrate's conduction edge less the Fermi level.", "hole_barrier_eV": "The Fermi level less the substrate's valence edge.", "work_of_separation_J_per_m2": "The energy to part the interface into two relaxed slabs, with the film still strained.", "shortest_distance_across_A": "The shortest distance between an atom of the substrate and one of the film.", "interface_dipole_eV": "How far joining raises the film's levels against the substrate's, from where a common vacuum level puts them.", "standard_errors": "Rough allowances for tied endings, a field in a slab or charge in r²SCAN's bands. They aren't statistical, and leave out the method's own error."}, "search": ["the learned potential PET-MAD, with D3's dispersion, relaxed 32 placings of 2 pairs of endings, and has a work of separation of 1.20 J/m² for this one", "Ga₂O₃ ends, before relaxing and in one cell of its face, in GaO₂, Ga at 1.0 Å, O₂ at 2.1 Å", "LaGa₂ ends, before relaxing and in one cell of its face, in La, Ga at 0.6 Å, Ga at 1.3 Å, La at 1.9 Å"], "other_endings": ["in the same DFT with LaGa₂ ending in Ga, Ga at 0.6 Å, La at 1.3 Å, Ga at 1.9 Å, which ranks 0.11 J/m² behind: electron barrier 0.20 eV, hole barrier 3.97 eV, dipole +0.03 eV and work of separation 0.91 J/m²"], "bonding": "shortest distance across 2.41 Å (La–O, the film's atom first); contacts within 1.17 times their covalent radii and 0.7 Å of both atoms' shortest: La–O 11.3 per nm² at 2.41–2.98 Å, Ga–Ga 1.4 per nm² at 2.60 Å, La–Ga 1.4 per nm² at 2.81 Å", "structure": {"cell_A": [[6.079, 5.807, 0.0], [-6.079, 5.807, 0.0], [0.0, 0.0, 50.4]], "symbols": "O O Ga Ga O O Ga Ga O O O O Ga Ga O O Ga Ga O O O O Ga Ga O O Ga Ga O O O O Ga Ga O O Ga Ga O O O O Ga Ga O O Ga Ga O O O O Ga Ga O O Ga Ga O O O O Ga Ga O O Ga Ga O O O O Ga Ga O O Ga Ga O O O O Ga Ga O O Ga Ga O O O O Ga Ga O O Ga Ga O O O O Ga Ga O O Ga Ga O O O O Ga Ga O O Ga Ga O O O O Ga Ga O O Ga Ga O O O O Ga Ga O O Ga Ga O O O O Ga Ga O O Ga Ga O O O O Ga Ga O O Ga Ga O O Ga Ga La Ga Ga La Ga Ga La Ga Ga La Ga Ga La Ga Ga La Ga Ga La Ga Ga La Ga Ga La Ga Ga La Ga Ga La Ga Ga La Ga Ga La Ga Ga La", "substrate_atoms": 160, "positions_from_the_learned_potential_A": [[-1.52, 7.03, 7.14], [4.56, 4.52, 7.16], [3.04, 5.78, 7.42], [-1.52, 8.67, 8.02], [-3.04, 8.66, 9.08], [-3.04, 5.8, 9.31], [4.56, 5.77, 10.32], [-0.0, 8.76, 11.03], [-1.52, 9.96, 11.16], [-1.52, 7.38, 11.23], [-3.04, 8.56, 13.05], [-0.0, 5.95, 13.14], [-1.52, 7.16, 13.22], [3.04, 4.34, 14.03], [-1.52, 10.11, 15.07], [-1.52, 7.29, 15.15], [-3.04, 7.25, 16.19], [4.56, 4.43, 17.0], [3.04, 5.64, 17.08], [3.04, 3.03, 17.17], [-1.52, 10.01, 18.99], [-1.52, 7.41, 19.08], [-3.04, 8.62, 19.16], [4.56, 5.8, 19.97], [3.04, 5.76, 21.01], [3.04, 2.94, 21.09], [-1.52, 8.71, 22.13], [-0.0, 5.89, 22.94], [-1.52, 7.1, 23.02], [4.56, 4.49, 23.11], [3.06, 5.7, 25.01], [0.02, 8.9, 25.0], [-1.51, 10.11, 25.08], [-3.09, 7.28, 25.69], [-1.52, 7.25, 26.66], [-1.5, 10.18, 27.09], [3.03, 4.31, 28.0], [-1.51, 7.17, 28.43], [-3.03, 8.52, 29.07], [-2.96, 6.0, 29.02], [-4.56, 7.03, 7.14], [1.52, 4.52, 7.16], [-0.0, 5.78, 7.42], [1.52, 2.87, 8.02], [-0.0, 2.85, 9.08], [-0.0, 11.61, 9.31], [1.52, 5.77, 10.32], [3.04, 2.96, 11.03], [1.52, 4.15, 11.16], [1.52, 1.57, 11.23], [0.0, 2.75, 13.05], [-3.04, 5.95, 13.14], [-4.56, 7.16, 13.22], [0.0, 4.34, 14.03], [1.52, 4.3, 15.07], [1.52, 1.48, 15.15], [0.0, 1.44, 16.19], [1.52, 4.43, 17.0], [0.0, 5.64, 17.08], [-0.0, 3.03, 17.17], [1.52, 4.21, 18.99], [1.52, 1.6, 19.08], [0.0, 2.81, 19.16], [1.52, 5.8, 19.97], [-0.0, 5.76, 21.01], [-0.0, 2.94, 21.09], [1.52, 2.9, 22.13], [-3.04, 5.89, 22.94], [-4.56, 7.1, 23.02], [1.52, 4.49, 23.11], [0.02, 5.64, 24.94], [3.04, 3.12, 24.98], [1.5, 4.27, 25.05], [-0.06, 1.44, 25.96], [-4.52, 7.26, 26.87], [1.5, 4.33, 26.99], [-0.01, 4.36, 28.01], [-4.49, 7.21, 28.73], [0.2, 2.89, 29.18], [0.16, 0.21, 29.12], [1.52, 7.03, 7.14], [-4.56, 4.52, 7.16], [-0.0, 11.58, 7.42], [1.52, 8.67, 8.02], [-0.0, 8.66, 9.08], [-0.0, 5.8, 9.31], [-4.56, 5.77, 10.32], [-3.04, 2.96, 11.03], [1.52, 9.96, 11.16], [1.52, 7.38, 11.23], [-0.0, 8.56, 13.05], [3.04, 5.95, 13.14], [1.52, 7.16, 13.22], [0.0, 10.15, 14.03], [1.52, 10.11, 15.07], [1.52, 7.29, 15.15], [-0.0, 7.25, 16.19], [-4.56, 4.43, 17.0], [0.0, 11.45, 17.08], [-0.0, 8.84, 17.17], [1.52, 10.01, 18.99], [1.52, 7.41, 19.08], [0.0, 8.62, 19.16], [-4.56, 5.8, 19.97], [-0.0, 11.56, 21.01], [-0.0, 8.75, 21.09], [1.52, 8.71, 22.13], [3.04, 5.89, 22.94], [1.52, 7.1, 23.02], [-4.56, 4.49, 23.11], [-0.01, 11.48, 24.98], [-3.05, 3.03, 25.14], [1.52, 10.08, 25.1], [0.11, 7.27, 25.78], [1.49, 7.2, 27.02], [-4.59, 4.39, 27.1], [-0.01, 10.21, 28.18], [1.52, 7.3, 28.97], [-0.14, 8.49, 29.01], [-0.12, 5.91, 29.1], [4.56, 7.03, 7.14], [-1.52, 4.52, 7.16], [-3.04, 5.78, 7.42], [-1.52, 2.87, 8.02], [3.04, 8.66, 9.08], [3.04, 5.8, 9.31], [-1.52, 5.77, 10.32], [-0.0, 2.96, 11.03], [-1.52, 4.15, 11.16], [-1.52, 1.57, 11.23], [3.04, 8.56, 13.05], [-0.0, 0.14, 13.14], [4.56, 7.16, 13.22], [-3.04, 4.34, 14.03], [-1.52, 4.3, 15.07], [-1.52, 1.48, 15.15], [3.04, 7.25, 16.19], [-1.52, 4.43, 17.0], [-3.04, 5.64, 17.08], [-3.04, 3.03, 17.17], [-1.52, 4.21, 18.99], [-1.52, 1.6, 19.08], [3.04, 8.62, 19.16], [-1.52, 5.8, 19.97], [-3.04, 5.76, 21.01], [-3.04, 2.94, 21.09], [-1.52, 2.9, 22.13], [-0.0, 0.08, 22.94], [4.56, 7.1, 23.02], [-1.52, 4.49, 23.11], [-3.06, 5.62, 24.93], [-0.03, 3.04, 25.07], [-1.54, 4.23, 25.07], [3.09, 7.25, 26.06], [-1.48, 1.43, 27.16], [-1.55, 4.41, 27.05], [-3.06, 4.33, 28.1], [-1.39, 1.59, 29.23], [3.02, 8.56, 29.05], [2.7, 5.7, 29.19], [2.94, 2.81, 43.26], [2.22, 5.09, 42.69], [-2.98, 5.8, 42.48], [0.8, 9.53, 41.65], [0.04, 0.1, 40.95], [3.95, 3.81, 40.38], [-4.35, 7.45, 40.1], [0.85, 3.73, 39.18], [-4.43, 4.54, 38.51], [-0.67, 8.12, 37.93], [4.62, 4.49, 37.27], [2.33, 2.29, 36.62], [0.09, 0.15, 36.07], [-0.8, 2.24, 35.2], [0.0, 8.76, 34.81], [-2.23, 6.63, 34.16], [2.97, 2.94, 33.33], [0.74, 0.85, 32.77], [4.63, 4.49, 32.35], [3.93, 6.72, 31.64], [1.57, 4.45, 30.88], [-0.1, 5.72, 43.26], [-0.82, 7.99, 42.69], [0.06, 2.9, 42.48], [3.84, 6.63, 41.65], [-3.0, 3.01, 40.95], [0.91, 6.72, 40.38], [-1.31, 4.54, 40.1], [-2.19, 6.63, 39.18], [-1.4, 1.63, 38.51], [2.37, 5.21, 37.93], [1.58, 7.39, 37.27], [-0.71, 5.19, 36.62], [-2.95, 3.06, 36.07], [-3.87, 5.11, 35.14], [3.05, 5.92, 34.69], [0.83, 3.75, 34.24], [-0.02, 5.81, 33.32], [-2.29, 3.74, 32.77], [1.57, 7.34, 32.11], [0.91, 9.68, 31.81], [-1.36, 7.49, 31.21]], "relaxed_positions_A": [[-1.52, 7.03, 7.14], [4.56, 4.52, 7.16], [3.04, 5.78, 7.42], [-1.52, 8.67, 8.02], [-3.04, 8.66, 9.08], [-3.04, 5.8, 9.31], [4.56, 5.77, 10.32], [-0.0, 8.76, 11.03], [-1.52, 9.96, 11.16], [-1.52, 7.38, 11.23], [-3.04, 8.56, 13.05], [0.0, 5.95, 13.14], [-1.52, 7.16, 13.22], [3.04, 4.34, 14.03], [-1.52, 10.11, 15.07], [-1.52, 7.29, 15.15], [-3.04, 7.25, 16.19], [4.56, 4.43, 17.0], [3.04, 5.64, 17.08], [3.04, 3.03, 17.17], [-1.52, 10.01, 18.99], [-1.52, 7.41, 19.08], [-3.04, 8.62, 19.16], [4.56, 5.8, 19.97], [3.04, 5.76, 21.01], [3.04, 2.94, 21.09], [-1.52, 8.71, 22.13], [0.0, 5.89, 22.94], [-1.52, 7.1, 23.02], [4.56, 4.49, 23.11], [3.06, 5.7, 24.98], [0.02, 8.9, 24.98], [-1.51, 10.12, 25.11], [-3.1, 7.28, 25.68], [-1.52, 7.25, 26.62], [-1.5, 10.18, 27.06], [3.02, 4.33, 27.99], [-1.51, 7.22, 28.4], [-3.01, 8.52, 29.02], [-2.95, 6.02, 28.98], [-4.56, 7.03, 7.14], [1.52, 4.52, 7.16], [-0.0, 5.78, 7.42], [1.52, 2.87, 8.02], [-0.0, 2.85, 9.08], [-0.0, 11.61, 9.31], [1.52, 5.77, 10.32], [3.04, 2.96, 11.03], [1.52, 4.15, 11.16], [1.52, 1.57, 11.23], [0.0, 2.75, 13.05], [-3.04, 5.95, 13.14], [-4.56, 7.16, 13.22], [0.0, 4.34, 14.03], [1.52, 4.3, 15.07], [1.52, 1.48, 15.15], [0.0, 1.44, 16.19], [1.52, 4.43, 17.0], [0.0, 5.64, 17.08], [0.0, 3.03, 17.17], [1.52, 4.21, 18.99], [1.52, 1.6, 19.08], [0.0, 2.81, 19.16], [1.52, 5.8, 19.97], [0.0, 5.76, 21.01], [0.0, 2.94, 21.09], [1.52, 2.9, 22.13], [-3.04, 5.89, 22.94], [-4.56, 7.1, 23.02], [1.52, 4.49, 23.11], [0.02, 5.65, 24.91], [3.04, 3.12, 24.94], [1.5, 4.28, 25.07], [-0.08, 1.45, 25.96], [-4.53, 7.27, 26.84], [1.49, 4.32, 26.98], [-0.01, 4.38, 28.02], [-4.49, 7.23, 28.71], [0.24, 2.9, 29.18], [0.14, 0.24, 29.07], [1.52, 7.03, 7.14], [-4.56, 4.52, 7.16], [-0.0, 11.58, 7.42], [1.52, 8.67, 8.02], [-0.0, 8.66, 9.08], [-0.0, 5.8, 9.31], [-4.56, 5.77, 10.32], [-3.04, 2.96, 11.03], [1.52, 9.96, 11.16], [1.52, 7.38, 11.23], [0.0, 8.56, 13.05], [3.04, 5.95, 13.14], [1.52, 7.16, 13.22], [0.0, 10.15, 14.03], [1.52, 10.11, 15.07], [1.52, 7.29, 15.15], [0.0, 7.25, 16.19], [-4.56, 4.43, 17.0], [0.0, 11.45, 17.08], [0.0, 8.84, 17.17], [1.52, 10.01, 18.99], [1.52, 7.41, 19.08], [0.0, 8.62, 19.16], [-4.56, 5.8, 19.97], [0.0, 11.56, 21.01], [0.0, 8.75, 21.09], [1.52, 8.71, 22.13], [3.04, 5.89, 22.94], [1.52, 7.1, 23.02], [-4.56, 4.49, 23.11], [-0.01, 11.49, 24.95], [-3.05, 3.03, 25.11], [1.52, 10.07, 25.14], [0.13, 7.28, 25.8], [1.49, 7.2, 27.04], [-4.58, 4.4, 27.09], [-0.01, 10.21, 28.18], [1.51, 7.3, 29.12], [-0.16, 8.5, 28.96], [-0.18, 5.92, 29.08], [4.56, 7.03, 7.14], [-1.52, 4.52, 7.16], [-3.04, 5.78, 7.42], [-1.52, 2.87, 8.02], [3.04, 8.66, 9.08], [3.04, 5.8, 9.31], [-1.52, 5.77, 10.32], [-0.0, 2.96, 11.03], [-1.52, 4.15, 11.16], [-1.52, 1.57, 11.23], [3.04, 8.56, 13.05], [0.0, 0.14, 13.14], [4.56, 7.16, 13.22], [-3.04, 4.34, 14.03], [-1.52, 4.3, 15.07], [-1.52, 1.48, 15.15], [3.04, 7.25, 16.19], [-1.52, 4.43, 17.0], [-3.04, 5.64, 17.08], [-3.04, 3.03, 17.17], [-1.52, 4.21, 18.99], [-1.52, 1.6, 19.08], [3.04, 8.62, 19.16], [-1.52, 5.8, 19.97], [-3.04, 5.76, 21.01], [-3.04, 2.94, 21.09], [-1.52, 2.9, 22.13], [0.0, 0.08, 22.94], [4.56, 7.1, 23.02], [-1.52, 4.49, 23.11], [-3.06, 5.62, 24.9], [-0.03, 3.04, 25.02], [-1.54, 4.22, 25.1], [3.07, 7.26, 26.09], [-1.49, 1.44, 27.13], [-1.55, 4.39, 27.04], [-3.06, 4.33, 28.13], [-1.37, 1.59, 29.36], [3.04, 8.54, 29.05], [2.67, 5.67, 29.18], [3.03, 2.88, 43.42], [2.31, 5.16, 42.85], [-2.89, 5.87, 42.64], [0.9, 9.6, 41.81], [0.13, 0.17, 41.11], [4.04, 3.88, 40.54], [-4.25, 7.52, 40.26], [0.94, 3.8, 39.34], [-4.34, 4.61, 38.67], [-0.58, 8.19, 38.09], [4.71, 4.56, 37.43], [2.43, 2.36, 36.78], [0.11, 0.15, 36.1], [-0.67, 2.34, 35.45], [0.09, 8.81, 34.85], [-2.16, 6.66, 34.26], [3.04, 2.98, 33.41], [0.76, 0.84, 32.92], [4.66, 4.42, 32.28], [3.99, 6.72, 31.77], [1.59, 4.43, 30.94], [-0.01, 5.79, 43.42], [-0.72, 8.06, 42.85], [0.15, 2.97, 42.64], [3.94, 6.7, 41.81], [-2.91, 3.08, 41.11], [1.0, 6.79, 40.54], [-1.21, 4.61, 40.26], [-2.1, 6.7, 39.34], [-1.3, 1.7, 38.67], [2.46, 5.28, 38.09], [1.67, 7.46, 37.43], [-0.61, 5.26, 36.78], [-2.93, 3.05, 36.08], [-3.73, 5.22, 35.42], [3.15, 5.96, 34.75], [0.88, 3.78, 34.27], [0.05, 5.86, 33.39], [-2.28, 3.73, 32.92], [1.56, 7.34, 31.99], [0.96, 9.72, 31.82], [-1.45, 7.33, 31.2]], "largest_force_eV_per_A": 0.044}, "notes_on_the_results": {"warnings": ["The Fermi level has reached r²SCAN's own conduction band, whose carriers hold it back, so the barriers are less sure. The edges are read just behind the relaxed atoms."]}, "run_times": ["structure search with the learned potential PET-MAD and D3 (202 atoms): 557 s on 16 vCPUs (AMD EPYC).", "r²SCAN+rVV10 potentials and edges of a bulk crystal in our DFT code (10 atoms): 6 s on 16 vCPUs (AMD EPYC).", "HSE06 band edges of a bulk crystal in our DFT code (10 atoms): 10 s on 16 vCPUs (AMD EPYC).", "r²SCAN+rVV10 relaxation of a slab in our DFT code, 5 runs (42 to 202 atoms): 56 to 766 s each on 16 vCPUs (AMD EPYC, Intel Xeon).", "r²SCAN+rVV10 single point of a slab in our DFT code, 2 runs (202 atoms): 182 to 267 s each on 60 vCPUs (AMD EPYC).", "r²SCAN+rVV10 single point of a slab in our DFT code, 3 runs (42 to 160 atoms): 55 to 168 s each on 16 vCPUs (AMD EPYC, Intel Xeon)."]}